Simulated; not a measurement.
{"formula": "SrLaPd2", "space_group": "P2_1/m", "property": "Bader charges", "method": {"name": "r²SCAN, with Bader's analysis of the density", "program": "our DFT code", "known_error": "In our tests on over 100 crystals, our DFT code's and VASP's mean charges of an element differed by 0.01 e in the median, and by about 0.3 e at most, in perchlorates, where our DFT code's match a calculation with all the electrons."}, "notes": ["Sites are numbered by element in the order of the structure's list, and are given only where an element's atoms differ by 0.05 e or more.", "A Bader charge is not an oxidation state: in a salt it's usually smaller, and in an alloy it also counts how the atoms share the space.", "Our own script averages the atoms' charges, and gives any maximum of the density on a bond between two like atoms of a non-metal or metalloid to those atoms.", "Electrons between the atoms, as in an electride, count as an atom's unless the density has a maximum there."], "caution": "The crystal's structure or ground state is in some doubt; see the notes after the results.", "structure": {"cell": {"a": 6.048, "b": 4.542, "c": 8.225, "beta": 109.73}, "sites": [["Sr", "2e", 0.2314, 0.25, 0.4346], ["La", "2e", 0.2219, 0.25, 0.9295], ["Pd", "2e", 0.6499, 0.25, 0.2624], ["Pd", "2e", 0.673, 0.25, 0.816]], "relaxed_in": "r²SCAN", "starting_structure": "a guess, made by putting other elements into another crystal's structure, and relaxing or resizing it with learned potentials"}, "values": {"mean_charges_e": {"Sr": 1.3, "La": 1.4, "Pd": -1.35}, "charges_of_unlike_sites_e": {"Pd1": -1.38, "Pd2": -1.32}, "mean_basin_volumes_Å3": {"Sr": 21.0, "La": 23.6, "Pd": 30.9}}, "ground_state": {"method": "r²SCAN", "program": "our DFT code", "energy_above_hull_meV_per_atom": 0, "magnetic_order": "none"}, "notes_on_the_results": {"notes": ["The remaining notes are on the crystal's structure and ground state.", "Learned potentials relaxed some other structures of this formula and put them higher, and DFT didn't calculate them, so one may still be lower."]}, "run_times": {"this_property": ["Our DFT code, r²SCAN single point with Bader charges (8 atoms, 420 k-points): 16 s on 16 vCPUs (AMD EPYC)."]}}